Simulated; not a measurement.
{"formula": "VSeI", "space_group": "I-4m2", "property": "effective masses", "method": {"name": "r²SCAN+rVV10 without spin–orbit coupling or phonons, as the bare bands' conductivity masses, averaged over each edge's carriers at 300 K", "program": "The DFT code and BoltzTraP2 26.3.1"}, "notes": ["A carrier's mass is the harmonic mean over directions.", "The distance to the next band is the least at one k-point, among the states within 0.1 eV of the edge.", "Spin–orbit coupling splits a degenerate valence top, and can make the holes' density-of-states mass lighter.", "The moments are held in their order, which a real crystal may have lost at 300 K. Another order, even of nearly the same energy, can halve or double a heavy mass.", "Values are capped at 50 mₑ. A heavier mass is only rough, and the interpolation's noise can make it far too light.", "The remaining notes are on the crystal's structure and ground state.", "Without a U, the gap in r²SCAN+rVV10 of a compound with moments on an open d shell can be several times too narrow.", "r²SCAN+rVV10 can choose the wrong magnetic order, or give one to a crystal that really has none."], "caution": "Some of these results are doubtful; see the notes after them.", "values": {"electron_mass_mₑ": 23, "electron_masses_by_direction_mₑ": {"in the ab plane": 16, "along c": "over 50"}, "electron_density_of_states_mass_mₑ": 11, "effective_density_of_conduction_states_at_300_K_per_cm3": 8.7e+20, "distance_to_the_next_conduction_band_of_its_spin_eV": 0.03, "hole_mass_mₑ": 8.0, "hole_masses_by_direction_mₑ": {"in the ab plane": 5.5, "along c": "over 50"}, "hole_density_of_states_mass_mₑ": 11, "effective_density_of_valence_states_at_300_K_per_cm3": 9.7e+20, "distance_to_the_next_valence_band_of_its_spin_eV": 0.0}, "structure": {"cell": {"a": 7.707, "c": 10.508}, "sites": [["V", "8i", 0.2238, 0, 0.0978], ["Se", "8i", 0.2334, 0, 0.8688], ["I", "8i", 0.2563, 0, 0.3765]], "relaxed_in": "r²SCAN+rVV10", "starting_structure": "a guess, made by putting other elements into another crystal's structure, and relaxing or resizing it with learned potentials"}, "ground_state": {"method": "r²SCAN+rVV10", "program": "dft", "energy_above_hull_meV_per_atom": 16, "magnetic_order": "antiferromagnetic", "kind_of_order_is_decided_in_this_method": false}, "notes_on_the_results": {"notes": ["Electrons: 16.0 mₑ in the ab plane and 140 along c, with a harmonic mean of 22.7. Their density-of-states mass, with all bands and valleys, is 10.6 mₑ. At the edge's own wavevector, the next band of its spin lies 0.15 eV higher. Among the states within 0.1 eV of the edge, that vertical distance falls to about 0.03 eV.", "Holes: 5.46 mₑ in the ab plane and 93 along c, with a harmonic mean of 7.96. Their density-of-states mass, with all bands and valleys, is 11.4 mₑ. Two bands of one spin meet at the edge, to within 5 meV.", "HSE06 puts a band edge in another valley, so the masses may differ from these.", "The gap of these bands, 0.68 eV, is well under HSE06's, 1.48, but HSE06 can overstate the gaps of such compounds, so either may be the nearer.", "The magnetic cell is twice as large as the crystal's primitive cell. That folds the bands, so the next band can be the same one, brought from another wavevector.", "The remaining notes are on the crystal's structure and ground state.", "The crystal's relaxation began in space group F-43m with 12 atoms in the primitive cell, and didn't keep that symmetry.", "The magnetic order is undecided, since the states that were compared may fill their orbitals differently.", "Against the structure on which the magnetic orders were first compared, the lowest one's relaxation strains the crystal by up to 2.1% and shifts atoms by up to 0.13 Å."], "on_the_method": {"known_error": "We have no test on magnets or on bands as narrow as its electrons' and holes', whose masses depend strongly on the functional, and whose real carriers often hop as small polarons."}}, "run_times": {"this_property": ["r²SCAN+rVV10 single point with band energies, 5 runs (24 atoms, 64 k-points, spin-polarised): from 25 s (bands at 1 k-point) to 5.2 min (bands at 320 k-points) on 16 vCPUs, summing to 13 min.", "BoltzTraP2, band interpolation and Boltzmann transport (24 atoms, 18 bands, 89 irreducible k-points): 4 s on 4 vCPUs (AMD EPYC).", "Together these used 3.5 vCPU-hours."]}}